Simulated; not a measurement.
{"formula": "SrZr2N3", "space_group": "Immm", "property": "Bader charges", "method": {"name": "r²SCAN, with Bader's analysis of the density", "program": "our DFT code", "known_error": "In our tests on over 100 crystals, our DFT code's and VASP's mean charges of an element differed by 0.01 e in the median, and by about 0.3 e at most, in perchlorates, where our DFT code's match a calculation with all the electrons."}, "notes": ["Sites are numbered by element in the order of the structure's list, and are given only where an element's atoms differ by 0.05 e or more.", "A Bader charge is not an oxidation state: in a salt it's usually smaller, and in an alloy it also counts how the atoms share the space.", "Our own script averages the atoms' charges, and gives any maximum of the density on a bond between two like atoms of a non-metal or metalloid to those atoms.", "Electrons between the atoms, as in an electride, count as an atom's unless the density has a maximum there."], "structure": {"cell": {"a": 3.607, "b": 4.493, "c": 11.161}, "sites": [["Sr", "2a", 0, 0, 0], ["Zr", "4i", 0, 0, 0.3133], ["N", "2c", 0.5, 0.5, 0], ["N", "4j", 0.5, 0, 0.2043]], "relaxed_in": "r²SCAN", "starting_structure": "a guess, made by putting other elements into a known structure and scaling its cell"}, "values": {"mean_charges_e": {"Sr": 1.42, "Zr": 2.09, "N": -1.87}, "charges_of_unlike_sites_e": {"N1": -1.82, "N2": -1.89}, "mean_basin_volumes_Å3": {"Sr": 17.7, "Zr": 12.4, "N": 16.0}}, "ground_state": {"method": "r²SCAN", "program": "our DFT code", "energy_above_hull_meV_per_atom": 59, "magnetic_order": "none"}, "notes_on_the_results": {"notes": ["The remaining notes are on the crystal's structure and ground state.", "The crystal lies 59 meV per atom above another structure of this formula, one from our own calculations in space group P-3m1."]}, "run_times": {"this_property": ["Our DFT code, r²SCAN single point with Bader charges (6 atoms, 1,125 k-points): 18 s on 4 vCPUs (AMD EPYC)."]}}